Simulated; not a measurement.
{"formula": "Y2Ag4Al3", "space_group": "Fmmm", "property": "orbital make-up of the electronic states", "method": {"name": "r²SCAN, with Löwdin's projections of the states", "program": "our DFT code", "known_error": "In our tests on 61 crystals, our DFT code and VASP agreed within 0.05 eV on a centre and 1 point on a share nine times in ten, but another choice of orbitals often changes a share by 10 to 60% of itself, and typically moves a centre by 0.1 eV, or by 0.3 for an early metal's d and 0.7 for a metal's p."}, "notes": ["Our DFT code projects the states on free atoms' orbitals, made orthogonal by Löwdin's method, and our own script averages over energy, so counts and shares are approximate.", "A shell's centre is the mean energy of the middle 80% of its filled states, over all its element's atoms, and its marks are the means around their 10% and 90% points. Its count includes its share of the bonds, so a formally empty shell has one too.", "Energies are from the Fermi level, and states are counted down to −12 eV, or −17 for Y 4d and Al 3p. A shell may have gaps between its marks, so its centre is a mean and needn't be a level. Weight in a distant band can pull a mark far out, and the centre too.", "Densities of states are of both spins, and are converged to about 5%, except beside narrow peaks and in dips. Those at the Fermi level are averaged over about 0.1 eV, so beside a steep edge they take in its tail.", "The rest of the states lies in shells that aren't named, such as most elements' outer s, or in no orbital, as between the atoms. Most metals' empty p shells aren't projected on, so their neighbours' counts and shares take in part of that weight.", "The d shell of Y is wide enough to take in part of the neighbours' states, so its weight in the filled states and at the Fermi level can be too high."], "structure": {"cell": {"a": 5.314, "b": 9.405, "c": 13.765}, "sites": [["Y", "8i", 0, 0, 0.369], ["Ag", "16m", 0, 0.1628, 0.1691], ["Al", "4a", 0, 0, 0], ["Al", "8e", 0.25, 0.25, 0]], "relaxed_in": "r²SCAN", "starting_structure": "a guess, made by putting other elements into another crystal's structure, and relaxing or resizing it with learned potentials"}, "values": {"filled_shells": {"Y 4d": {"electrons_per_atom": 2.2, "centre_eV": -2.18, "lower_mark_eV": -6.0, "upper_mark_eV": -0.3}, "Ag 4d": {"electrons_per_atom": 9.7, "centre_eV": -5.31, "lower_mark_eV": -6.1, "upper_mark_eV": -4.2}, "Al 3p": {"electrons_per_atom": 2.5, "centre_eV": -3.5, "lower_mark_eV": -7.4, "upper_mark_eV": -0.7}}, "states_at_the_fermi_level_per_eV_per_atom": 0.33, "mean_states_per_eV_per_atom_in_ranges_from_the_fermi_level": {"−1.5 to 0 eV": 0.41, "−0.3 to 0 eV": 0.37, "0 to 0.3 eV": 0.35, "0 to 1.5 eV": 0.3}, "shares_at_the_fermi_level_percent": {"Y 4d": 42, "Al 3p": 27, "Ag 4d": 6, "the rest": 25}, "states_at_the_fermi_level_per_eV_per_atom_of_its_element": {"Y 4d": 0.62, "Ag 4d": 0.047, "Al 3p": 0.27}}, "ground_state": {"method": "r²SCAN", "program": "our DFT code", "energy_above_hull_meV_per_atom": 9, "magnetic_order": "none"}, "notes_on_the_results": {"notes": ["Within 1.5 eV of the Fermi level the density of states, per eV and atom and averaged over about 0.1 eV, is highest (0.52) at −0.90 eV. Within 1.5 eV of the Fermi level it is lowest (0.15) at +1.05 eV.", "The remaining notes are on the crystal's structure and ground state.", "The crystal lies 9 meV per atom above another structure of this formula, one from our own calculations in space group C2/m."]}, "run_times": {"this_property": ["Our DFT code, r²SCAN single point with density of states (9 atoms, 8×8×8 k-mesh, 15×15×15 k-mesh for the density of states): 27 s on 16 vCPUs (AMD EPYC)."]}}